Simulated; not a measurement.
{"title": "Diffusion of Ir through Ti₃SiC₂, as an interstitial", "series": ["Guests in Ti₃SiC₂, between the sites", "Ir in conducting carbides, between the sites"], "method": "Plane-wave PAW DFT in our DFT code, in a neutral periodic cell of the ideal crystal, of fixed size, at 0 K, with no zero-point energy or spin–orbit coupling. The learned potential PET-OMat-S 1.0 proposed starting structures, and gives none of the values. r²SCAN relaxed them with quicker settings: a 2×2×2 k-mesh, a smearing of 0.2 eV, coarser grids, larger cores for a host's late metals, and plane waves that fade out around 390 eV. r²SCAN's energies are single points at those structures, on a 6×6×4 mesh (interpolated from a coarser one) with that cutoff at 570 eV and a search for lower electronic and magnetic states, and are extrapolated from a smearing of 0.1 eV to none. PBEsol, RPBE and optB86b-vdW gave single points on the coarse mesh, with spin only where r²SCAN has moments and with those structures stretched to each one's own lattice, and take r²SCAN's correction for the mesh.", "search": "The potential found 19 forms and tried 53 paths between them. r²SCAN then made 14 relaxations, screened the saddles that could matter by single points, and made 13 climbing-image elastic bands, from bent starts. No saddle's vibrations were calculated. The search lets the guest push out a host atom that stays near, but adds no other defect to the ideal crystal. This is diffusion through the perfect lattice, while in a real film grain boundaries are often much faster.", "definitions": "The migration barrier is the highest saddle of the lowest path found on which the guest can travel without end, over the defect's lowest form. The highest saddle over the guest's own element is the solution energy plus the barrier. The guest comes from face-centred cubic Ir. The host's formation energy takes its carbon from diamond. A relaxation volume is by how much the defect would swell the crystal at a fixed shape (which the bulk modulus also assumes), and directions are on the conventional cell's three axes.", "known_errors": "Interstitials' barriers in compounds haven't been checked against measurements. In tests, a final mesh 1.6 times as dense moved 9 barriers by 0.01 eV on average (0.4% of their size, and 0.03 eV at most), and 21 vacancies' formation energies by 0.03 eV on average (1.4% of their size, and 0.13 eV at most). Cells of twice the size moved 14 barriers by 0.09 eV on average (3.0% of their size, and 0.39 eV at most), and 12 vacancies' formation energies by 0.07 eV on average (2.3% of their size, and 0.29 eV at most). VASP in our DFT code's place moved 7 barriers by 0.01 eV on average (0.3% of their size, and 0.02 eV at most), and 4 vacancies' formation energies by 0.01 eV on average (0.3% of their size, and 0.02 eV at most). The search can miss a lower path or form. Of 53 routes that a test searched again, twice as hard and with other potentials, 4 ended with a saddle or a resting form over 0.1 eV lower, and 2 with one that much higher, by up to 23% of the barrier. ", "host": {"name": "Ti₃SiC₂", "structure": "layered MAX phase", "space_group": "P6_3/mmc (194)", "r²SCAN lattice constants, Å": [3.067, 3.067, 17.681], "r²SCAN bulk modulus, GPa": 193, "supercell": "192 sites, at least 12.27 Å from their images", "formation energy, eV per atom": {"r²SCAN": -0.97, "PBEsol": -0.93, "RPBE": -0.86, "optB86b-vdW": -0.93}, "r²SCAN mean Bader charges, e": {"Ti": 1.63, "Si": -1.05, "C": -1.92}}, "values": {"migration barrier, eV": {"r²SCAN": 0.64, "PBEsol": 0.59, "RPBE": 0.52, "optB86b-vdW": 0.58}, "solution energy, eV": {"r²SCAN": -0.05, "PBEsol": 0.36, "RPBE": 0.18, "optB86b-vdW": 0.4}, "highest saddle over the guest's own element, eV": {"r²SCAN": 0.59, "PBEsol": 0.95, "RPBE": 0.7, "optB86b-vdW": 0.97}, "directions": "That barrier is for travel within the (0 0 1) plane or any equivalent.", "migration barrier in all three dimensions (an upper bound), eV": {"r²SCAN": 9.76, "PBEsol": 9.46, "RPBE": 9.05, "optB86b-vdW": 9.18}, "agreement": "r²SCAN, PBEsol, RPBE and optB86b-vdW put the migration barrier from 0.52 to 0.64 eV, a spread of 19% of r²SCAN's value."}, "rates": {"about": "Each is log₁₀ of a rate in s⁻¹, as ν exp(−E/kT) with that functional's energy. ν is 2.4 THz, the frequency in a sine-shaped well of the limiting hop's r²SCAN height, length and mass. That leaves out the entropy and the number of equivalent hops, which can add two or more decades, and an error of 0.1 eV is 0.75 decades at 400 °C.", "one interstitial's passages over the highest saddle": {"100 °C": {"r²SCAN": 3.7, "PBEsol": 4.4, "RPBE": 5.4, "optB86b-vdW": 4.6}, "400 °C": {"r²SCAN": 7.6, "PBEsol": 8.0, "RPBE": 8.5, "optB86b-vdW": 8.1}, "800 °C": {"r²SCAN": 9.4, "PBEsol": 9.6, "RPBE": 9.9, "optB86b-vdW": 9.7}}}, "the lowest form, in r²SCAN": {"form": "The guest lies off the sites, 0.99 Å from the nearest. Empty or shared site: Si (1.0 Å from the guest). An atom of Si lies off the sites, 2.3 Å from the guest.", "guest's nearest atoms' distances, Å": {"Si": [2.3, 2.41, 2.46, 2.73], "Ti": [2.54, 2.54, 2.74, 2.74]}, "guest's Bader charge, e": -2.2, "guest's Bader volume, Å³": 23.5, "guest's moment, μB": 0.0, "relaxation volume, Å³": 13.4, "atoms around the guest (x y z from it, Å)": "Si 2.25 -0.48 0.00; Si -2.39 0.32 0.00; Si -0.69 -2.36 0.00; Ti -0.63 1.20 -2.15; Ti -0.63 1.20 2.15; Si -0.37 2.70 0.00; Ti 0.94 -1.48 -2.10; Ti 0.94 -1.48 2.11; Ti -2.11 -1.42 2.05; Ti -2.11 -1.42 -2.05; C -0.59 -0.58 3.22; C -0.59 -0.58 -3.22; Ti 2.47 1.20 -2.01; Ti 2.47 1.21 2.01"}, "the highest saddle, in r²SCAN": {"on a hop in which": "an atom of Si moves 1.57 Å, an atom of Si moves 1.44 Å and the guest moves 1.43 Å", "guest's nearest atoms' distances, Å": {"Si": [2.29, 2.29, 2.29], "Ti": [2.72, 2.72, 2.73, 2.73, 2.78, 2.78]}, "guest's Bader charge, e": -2.56, "guest's Bader volume, Å³": 23.9, "guest's moment, μB": 0.0, "relaxation volume, Å³": 16.4, "atoms around the guest (x y z from it, Å)": "Si -0.56 2.22 0.00; Si 2.21 -0.59 0.00; Si -1.76 -1.46 0.00; Ti 1.48 0.90 2.09; Ti 1.48 0.91 -2.09; Ti -0.08 -1.76 -2.09; Ti -0.08 -1.76 2.09; Ti -1.61 0.91 2.08; Ti -1.61 0.91 -2.08; C -0.07 0.02 3.20; C -0.07 0.02 -3.20"}, "path": {"about": "Energies here are r²SCAN's with the quicker settings, over form A, which is the lowest with the final ones. These hops can be repeated without end, and each round advances the guest by 2.66 Å along [1 2 0] on average.", "forms": {"A": {"energy, eV": 0.0, "form": "The guest lies off the sites, 0.99 Å from the nearest. Empty or shared site: Si (1.0 Å from the guest). An atom of Si lies off the sites, 2.3 Å from the guest."}}, "hops": [{"from": "A", "to": "A", "in which": "the guest moves 1.5 Å", "top, eV": 0.53}, {"from": "A", "to": "A", "in which": "an atom of Si moves 1.57 Å, an atom of Si moves 1.44 Å and the guest moves 1.43 Å", "top, eV": 0.63}]}, "run_times": ["r²SCAN relaxation of the perfect supercell, in our DFT code (192 atoms): 189 s on 16 vCPUs (AMD EPYC).", "r²SCAN single points at the full cutoff, on the fine mesh with a search for lower electronic states, and on the coarse mesh, in our DFT code, 5 runs (192 to 193 atoms): 67 to 75 s each on one H100.", "single points in PBEsol, RPBE, optB86b-vdW, in our DFT code, 2 runs (192 to 193 atoms): 15 to 51 s each on one H100.", "relaxations of a reference crystal or molecule in each functional, in our DFT code, 10 runs (1 to 12 atoms): 8 to 50 s each on 8 vCPUs (AMD EPYC, AMD EPYC 9755, Intel Xeon 6975P-C).", "a search for forms and paths with the learned potential PET-OMat-S 1.0, which only proposes structures (193 atoms): 1,511 s on 8 vCPUs (Intel Xeon).", "a stretch of the search for the lowest path, which is many r²SCAN relaxations and elastic bands, in our DFT code (193 atoms): 630 s on one H100."]}